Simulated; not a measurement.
{"reaction": "MoOCl3 + BCl3 → Mo(BCl2O)Cl4", "what": "Addition in the gas: the B–Cl bond of BCl3 adds across Mo=O, with Cl going to Mo.", "about": "One reaction of two uncharged molecules in the gas. The first is a precursor for atomic layer or chemical vapour deposition, a fragment of one or the product of its earlier exchanges, and the other a co-reactant, etchant, by-product or radical that it may meet. Such reactions run where doses overlap, and are only analogues of those on a surface. The reaction was listed by rule, so the same pair may react faster in another way, and its molecules may never have been made. Each is taken as a monomer, though some, such as BH3 and many of Al's, dimerise. Formulas show which atoms are joined, and no multiple bonds.", "method": {"program": "PySCF 2.15.1, in Gaussian basis sets with density fitting. Elements beyond Kr have scalar-relativistic core potentials, and lighter ones no relativity.", "search": "The learned potential OrbMol-v2 searched each molecule's shapes, conformers and spins. It sought the path from random guesses with the bonds half made, and by drawing the free molecules together, and followed each saddle down on both sides. Isomers of one complex are taken to interconvert freely.", "structures": "The lowest few forms of each molecule and the lowest path's saddles were relaxed in ωB97X-D3(BJ), in def2-TZVP with def2-SVP on C and H. So were that path's intermediates, and the reactants' complex and the deepest one where the potential binds them by over 34 kJ/mol, in one whole spin. That functional also gave the harmonic vibrations (by finite differences), the dipoles, the Mayer bond orders and the Hirshfeld charges, whose free atoms are spherical, spin-restricted Hartree–Fock ones.", "energies": "Single points on those structures in def2-TZVPD, with no counterpoise correction. ωB97M-V is the main method, and each molecule has the spin that is lowest in it. Open shells are unrestricted, and so is a singlet saddle, pair's complex or molecule with a partly filled d shell, where ωB97X-D3(BJ) finds that lower. Those states were tested for stability only in that functional, from which the others start. The d⁰ molecules of Cr, Ru and Os were tested too, unless a doubt says otherwise, but are taken as open shells only where all four functionals prefer that by 8 kJ/mol or more, since exact exchange favours it. Other singlet molecules are restricted and untested. r²SCAN has no exact exchange, and usually puts barriers too low. Spin–orbit coupling is left out, but for the levels of free O, OH and halogen atoms, which are from separate first-order PBE0 runs in our DFT code.", "CCSD(T)": "On restricted Hartree–Fock orbitals with a frozen core, in def2-TZVPP, plus MP2's change on going to def2-QZVPP. It isn't extrapolated to a complete basis. Transition metals' outer s and p shells, and the d shells of Ga to Br and In to I, are correlated in these valence bases with no counterpoise correction, which overbinds their saddles and complexes (by up to 26 kJ/mol, or 39%, in a few tests in MP2).", "thermal_terms": "Ideal gases at 1 bar, of rigid rotors with unscaled harmonic vibrations, each in one conformer. The entropy of modes under about 100 cm⁻¹ is damped by Grimme's formula. All the methods share these terms.", "rates": "Transition-state theory from the free reactants over each saddle, with Eckart's tunnelling. That is in series with their meeting, as hard spheres 5 Å across, and with the products' parting, by detailed balance with such a meeting (or for a single product, with its falling apart at kT/h). They're forward rates, in the limit of high pressure, with any complex in a steady state. An error of 10 kJ/mol changes one eightfold at 300 °C. The shared entropies' error can be tenfold too, and isn't in the spread."}, "known_errors": ["Against measurements on small molecules, ωB97M-V missed three of our five marks. Its reaction enthalpies are off by 7 kJ/mol on average (8%) in 27 cases with no transition metal, which passed, and by 20 (24%) in 14 with one, which missed. Its 16 rates of abstraction are off threefold on average, which passed. Its 12 other rates are off twentyfold, and their changes between like cases by 106%, which missed. The worst are its only two of transition metals: Ti(NMe2)4 with NH3 is ten million times too slow, for no known reason, and Fe(CO)4 with H2, which changes spin, 20,000 times too fast. Its 20 activation energies are off by 7 kJ/mol (42%), which missed. In that order CCSD(T), which lacks that Ti case, is off by 6%, 16%, elevenfold, eightfold and 21%. Four more cases have no calculated rate. Nearly all the rates are of silanes and germanes, and none is of Mo, W, Ru, Rh or Ir, nor of an exchange between centres, a silylation, an addition to an oxo or a transfer of O.", "In 47 random cases with a rate, most of them small, a separate search from other random starts gave one over ten times higher in 1 (2%), by 300,000 times, and over ten times lower in 2.", "DFT refines only the potential's lowest saddle for a stage, unless that fails. "], "molecules": {"MoOCl3": {"spin": "doublet", "charges_e": ["Mo +0.76"], "dipole_D": 0.93, "symmetry_number": 1}, "BCl3": {"spin": "singlet", "reacting_bonds": ["B–Cl 1.74 Å, order 1.33"], "charges_e": ["B +0.16"], "dipole_D": 0.0, "symmetry_number": 6}, "Mo(BCl2O)Cl4": {"spin": "doublet", "reacting_bonds": ["Mo–Cl 2.22 Å, order 1.20", "B–O 1.35 Å, order 1.28"], "charges_e": ["Mo +0.72", "B +0.21"], "dipole_D": 0.93, "symmetry_number": 1}}, "the_parted_bond_in_the_product": "B–Cl 4.28 Å, order 0.00", "reaction_enthalpy_at_298_K_kJ_mol": {"ωB97M-V": -23.4, "PW6B95-D3(BJ)": -40.2, "PBE0-D3(BJ)": -36.5, "r²SCAN-D4": -44.8, "CCSD(T)": -14.5, "range": "30.3 kJ/mol, 95% of their mean size", "signs": "agree"}, "of_which_zero_point_kJ_mol": 5.6, "reaction_entropy_at_298_K_J_mol_K": -178.8, "ωB97M-V_reaction_free_energy_at_1_bar_kJ_mol": {"100 °C": 44.2, "200 °C": 63.2, "300 °C": 82.2, "400 °C": 101.1}, "paths": [{"whole_spin": "doublet", "tries": 192, "path": "The lowest found. A lower one may exist.", "stages": [{"saddle_between": "the reactants' complex and an intermediate with both the old and the new bonds, by descents in DFT", "imaginary_mode_cm-1": "207i", "enthalpy_over_the_free_reactants_at_298_K_kJ_mol": {"ωB97M-V": 1.6, "PW6B95-D3(BJ)": -0.8, "PBE0-D3(BJ)": -3.1, "r²SCAN-D4": -2.5, "CCSD(T)": 2.8, "range": "5.9 kJ/mol, of values near zero", "signs": "differ"}, "of_which_zero_point_kJ_mol": 1.7, "entropy_at_298_K_J_mol_K": -184.6, "parting": ["B–Cl 1.85 Å, order 0.95"], "forming": ["Mo–Cl 2.65 Å, order 0.42", "B–O 1.96 Å, order 0.37"], "charge_on_the_first_reactants_atoms_e": -0.01, "spin_on_them": 0.99, "structure_Å": "Mo 0.00 0.00 0.00; Cl 2.17 -0.21 0.53; Cl -1.44 -1.60 0.63; Cl 0.24 -0.78 -2.09; O -0.60 1.54 -0.28; Cl 0.25 3.76 1.34; B -0.88 2.43 1.44; Cl -0.31 0.98 2.44; Cl -2.61 2.69 1.43"}, {"saddle_between": "an intermediate with both the old and the new bonds and the product, by descents in DFT", "imaginary_mode_cm-1": "224i", "enthalpy_over_the_free_reactants_at_298_K_kJ_mol": {"ωB97M-V": -11.4, "PW6B95-D3(BJ)": -22.1, "PBE0-D3(BJ)": -23.7, "r²SCAN-D4": -27.1, "CCSD(T)": -4.9, "range": "22.2 kJ/mol, 124% of their mean size", "signs": "agree"}, "of_which_zero_point_kJ_mol": 2.8, "entropy_at_298_K_J_mol_K": -188.3, "parting": ["B–Cl 2.28 Å, order 0.39"], "forming": ["Mo–Cl 2.42 Å, order 0.80", "B–O 1.45 Å, order 0.91"], "charge_on_the_first_reactants_atoms_e": 0.13, "spin_on_them": 0.96, "structure_Å": "Mo 0.00 0.00 0.00; Cl -0.20 1.16 1.91; Cl 1.70 -1.22 0.73; Cl -1.96 -1.00 0.22; O 0.22 1.45 -1.01; Cl 0.25 -1.02 -2.18; B 0.42 1.25 -2.43; Cl 2.06 1.49 -3.00; Cl -0.95 1.67 -3.45"}], "lowest_complexes_found": [{"what": "an intermediate with both the old and the new bonds", "enthalpy_over_the_free_reactants_at_298_K_kJ_mol": {"ωB97M-V": -11.5, "PW6B95-D3(BJ)": -20.2, "PBE0-D3(BJ)": -23.3, "r²SCAN-D4": -23.5, "range": "12.0 kJ/mol, 61% of their mean size", "signs": "agree"}, "entropy_at_298_K_J_mol_K": -178.0, "parting": ["B–Cl 1.99 Å, order 0.70"], "forming": ["Mo–Cl 2.52 Å, order 0.62", "B–O 1.52 Å, order 0.79"], "charge_on_the_first_reactants_atoms_e": 0.16, "spin_on_them": 0.98}]}], "rates": {"°C": [100, 200, 300, 400], "log10_rate_constant_cm3_per_molecule_and_s": {"ωB97M-V": [-16.3, -16.2, -16.0, -15.9], "PW6B95-D3(BJ)": [-16.0, -15.9, -15.8, -15.7], "PBE0-D3(BJ)": [-15.7, -15.6, -15.6, -15.5], "r²SCAN-D4": [-15.8, -15.7, -15.6, -15.5], "CCSD(T)": [-16.6, -16.4, -16.2, -16.1], "range": [0.9, 0.8, 0.6, 0.6]}, "ωB97M-V_log10_chance_per_collision": [-6.7, -6.6, -6.5, -6.4], "ωB97M-V_limited_at_300_°C_by": "a saddle", "ωB97M-V_tunnelling_factor_at_the_highest_saddle": [1.0, 1.0, 1.0, 1.0]}, "doubts": ["A single product has to lose its energy in collisions, so at a reactor's low pressure the rate can be far lower, or the product may fall apart in another way."], "run_times": ["search over shapes, conformers and spins, with the learned potential OrbMol-v2, 3 runs (4 to 9 atoms): 11 to 40 s each on 4 vCPUs (AMD EPYC, Intel Xeon).", "ωB97X-D3(BJ) relaxations and vibrations, and single points in four functionals, in PySCF, 2 runs (5 to 9 atoms): 859 to 6,069 s each on 16 vCPUs (AMD EPYC).", "ωB97X-D3(BJ) relaxations and vibrations, and single points in four functionals, in PySCF (4 atoms): 66 s on 4 vCPUs (AMD EPYC).", "search for a reaction's path, with the learned potential OrbMol-v2, 2 runs (9 atoms): 109 to 324 s each on 16 vCPUs (AMD EPYC).", "ωB97X-D3(BJ) saddle search and vibrations, and single points in four functionals, in PySCF, 2 runs (9 atoms): 2,514 to 3,336 s each on 16 vCPUs (AMD EPYC).", "ωB97X-D3(BJ) relaxation of a complex, its vibrations, and single points in four functionals, in PySCF (9 atoms): 1,408 s on 16 vCPUs (AMD EPYC).", "CCSD(T) in a triple-zeta basis, and MP2 in that and a quadruple-zeta one, in PySCF, 2 runs (9 atoms): 8,515 to 16,336 s each on 32 vCPUs (AMD EPYC, Intel Xeon).", "CCSD(T) in a triple-zeta basis, and MP2 in that and a quadruple-zeta one, in PySCF (5 atoms): 1,049 s on 16 vCPUs (AMD EPYC).", "CCSD(T) in a triple-zeta basis, and MP2 in that and a quadruple-zeta one, in PySCF (4 atoms): 63 s on 4 vCPUs (AMD EPYC).", "CCSD(T) in PySCF, with no result as it passed its time limit: 24,004 s on 32 vCPUs (AMD EPYC).", "CCSD(T) in a triple-zeta basis, and MP2 in that and a quadruple-zeta one, in PySCF (9 atoms): 12,517 s on 60 vCPUs (Intel Xeon)."]}